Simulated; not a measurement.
{"formula": "Ga4AlSb5", "space_group": "R3m", "property": "pair of antisites", "of": {"defect": "Al and Ga on each other's sites", "charge": 0}, "method": {"name": "r²SCAN+rVV10 supercell, relaxed in a fixed cell", "program": "dft", "known_error": "It wasn't checked against measurement; in our tests larger cells changed it by up to 0.52 eV, and may change it by more where the two atoms aren't neighbours or leave their sites."}, "notes": ["Two nearby atoms of unlike elements, from among Al, Ga and Sb, were exchanged in a supercell of 70 atoms that repeats every 11.4 Å, and all atoms were relaxed in the fixed cell.", "Only the neutral defect was calculated, though in a crystal with a gap a charged one may cost less.", "An element's sites are numbered in the order in which the structure lists them.", "The values leave out spin–orbit coupling.", "The remaining notes are on the crystal's structure and ground state.", "Without spin–orbit coupling, a narrow gap in r²SCAN+rVV10 of a compound of Sb, Te, Hg or Tl can be too wide as well as too narrow.", "With spin–orbit coupling a gap in r²SCAN+rVV10 is usually too narrow, so it needn't be nearer the real one than the gap without."], "structure": {"cell": {"a": 4.325, "c": 52.961}, "sites": [["Ga", "3a", 0, 0, 0], ["Ga", "3a", 0, 0, 0.2004], ["Ga", "3a", 0, 0, 0.3998], ["Ga", "3a", 0, 0, 0.6002], ["Al", "3a", 0, 0, 0.8], ["Sb", "3a", 0, 0, 0.0499], ["Sb", "3a", 0, 0, 0.2503], ["Sb", "3a", 0, 0, 0.4498], ["Sb", "3a", 0, 0, 0.6501], ["Sb", "3a", 0, 0, 0.8504]], "relaxed_in": "r²SCAN+rVV10", "starting_structure": "a guess, made by putting other elements into another crystal's structure, and relaxing or resizing it with learned potentials"}, "values": {"energy_to_exchange_two_nearby_atoms_eV": 0.01}, "ground_state": {"method": "r²SCAN+rVV10", "program": "dft", "energy_above_hull_meV_per_atom": 1, "magnetic_order": "none"}, "notes_on_the_results": {"notes": ["The cheapest pair is Al–Ga2 (4.34 Å), whose exchange takes 0.01 eV.", "The mean distance to the atoms that were nearest to each site goes from 2.66 to 2.64 Å with Ga on Al's site (4 Sb) and from 2.65 to 2.66 Å with Al on Ga2's site (4 Sb).", "The crystal's gap in r²SCAN+rVV10 is 0.61 eV, and the swap leaves no level deep in it, and no free electrons or holes.", "A learned potential (PET-OMat) gave DFT its first guesses, and found no other low minimum by pushing the atoms around this pair, leaving aside any in which it goes back. Also relaxed: Al–Ga3 (4.33 Å), at the same energy; Al–Ga4 (7.50 Å), 0.01 eV higher; Al–Ga1 (7.49 Å), 0.01 eV higher. Further pairs were relaxed only with that potential, which puts Ga3–Sb1 (2.65 Å), Ga1–Sb4 (2.65 Å), Ga4–Sb2 (2.65 Å) and 22 more higher, though it can misrank them."]}, "run_times": {"this_property": ["The learned potential PET-OMat, relaxations of a supercell with an antisite pair (70 atoms, 29 defect positions): 45 s on 16 vCPUs (AMD EPYC).", "r²SCAN+rVV10 relaxation in a fixed cell, 5 runs (70 atoms, 8 k-points, 4 steps): 58 to 93 s each on 16 vCPUs (AMD EPYC), summing to 5.6 min.", "r²SCAN+rVV10 single point, 13 runs: from 14 s (10 atoms, 168 k-points) to 2.0 min (70 atoms, 8 k-points, spin-polarised) on 16 vCPUs (AMD EPYC), summing to 19 min.", "r²SCAN+rVV10 single point (10 atoms, 56 k-points): 13 s on 4 vCPUs (AMD EPYC).", "Together these used 6.7 vCPU-hours.", "Its runs, timed or not, include those on the perfect crystal."]}}